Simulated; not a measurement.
{"series": "Paramagnetic pairs with F on a site of O in β-Ga₂O₃, at the charge +1", "what_changes": "its partner (a small v is a vacancy)", "about": "These values are gathered from the members' own records, and the series may have further members that aren't given here. A pair of members is compared in the methods that have both. The methods disagree on it if two put it in opposite orders, each by more than any stated margin, and it's otherwise too close to tell if one is within that margin. Signs are counted likewise. A percentage is null where the mean size is within the margin. Agreement between methods doesn't show that they're right.", "quantities": [{"quantity": "the principal hyperfine coupling of ⁶⁹Ga, for the shell and along the axis where it's largest in HSE06, in MHz", "methods_and_checks": ["These are calculated by DFT in VASP, in HSE06, a dielectric-dependent PBE0, r²SCAN and PBEsol, all at HSE06's static structure, with no spin–orbit coupling. Even in the hybrids, a small isotropic part can be off by tens of per cent or more for that reason, as each record's tests on radicals show. Each cell has one k-point. For the same spin density a coupling goes as 1/S. Against measured couplings, HSE06's median error in size was 7% for nuclei other than transition-metal guests' own, which passed our check, and 39% for those, which missed it: d³ and d⁵ ions were too small, and the d⁷ and d⁸ ions of Co, Ni and Cu too large."], "members": [{"member": "Be_Ga, S = 1/2", "note": "on site 1 of Ga's 2 kinds (4 O at a mean 1.84 Å in the crystal) and site 1 of O's 3 kinds (3 Ga at a mean 1.91 Å in the crystal)", "HSE06": -70.3, "DD-PBE0": -70.1, "r²SCAN": -72.0, "PBEsol": -62.0}, {"member": "Ca_Ga, S = 1/2", "note": "on site 1 of O's 3 kinds (3 Ga at a mean 1.91 Å in the crystal) and site 2 of Ga's 2 kinds (6 O at a mean 2.00 Å in the crystal)", "HSE06": -76.7, "DD-PBE0": -76.3, "r²SCAN": -76.9, "PBEsol": -57.8}, {"member": "Fe_Ga, S = 5/2", "note": "on site 1 of O's 3 kinds (3 Ga at a mean 1.91 Å in the crystal) and site 2 of Ga's 2 kinds (6 O at a mean 2.00 Å in the crystal)", "HSE06": 8.22, "DD-PBE0": 8.07, "r²SCAN": 10.1, "PBEsol": 13.3}, {"member": "Li_Ga, S = 1", "note": "on site 1 of Ga's 2 kinds (4 O at a mean 1.84 Å in the crystal) and site 1 of O's 3 kinds (3 Ga at a mean 1.91 Å in the crystal)", "HSE06": -40.4, "DD-PBE0": -40.3, "r²SCAN": -41.5, "PBEsol": -36.9}, {"member": "Mg_Ga, S = 1/2", "note": "on site 1 of O's 3 kinds (3 Ga at a mean 1.91 Å in the crystal) and site 2 of Ga's 2 kinds (6 O at a mean 2.00 Å in the crystal)", "HSE06": -80.0, "DD-PBE0": -79.5, "r²SCAN": -80.5, "PBEsol": -62.1}, {"member": "N_O, S = 1/2", "note": "on site 1 of O's 3 kinds (3 Ga at a mean 1.91 Å in the crystal) and site 3 of O's 3 kinds (3 Ga at a mean 1.87 Å in the crystal)", "HSE06": -138.0, "DD-PBE0": -139.0, "r²SCAN": -144.0, "PBEsol": -126.0}, {"member": "Ti_Ga, S = 1/2", "note": "on site 1 of O's 3 kinds (3 Ga at a mean 1.91 Å in the crystal) and site 2 of Ga's 2 kinds (6 O at a mean 2.00 Å in the crystal); the PAW file's error in its metal's a is large. In PBEsol this coupling differs between the one k-point and a mesh by 21% of the larger.", "HSE06": 134.0, "DD-PBE0": 130.0, "r²SCAN": 205.0, "PBEsol": 312.0}, {"member": "Zn_Ga, S = 1/2", "note": "on site 1 of Ga's 2 kinds (4 O at a mean 1.84 Å in the crystal) and site 1 of O's 3 kinds (3 Ga at a mean 1.91 Å in the crystal)", "HSE06": -62.7, "DD-PBE0": -62.6, "r²SCAN": -64.0, "PBEsol": -51.8}, {"member": "v_Ga, S = 3/2", "note": "on site 1 of Ga's 2 kinds (4 O at a mean 1.84 Å in the crystal) and site 1 of O's 3 kinds (3 Ga at a mean 1.91 Å in the crystal); another state is close", "HSE06": -33.8, "DD-PBE0": -33.6, "r²SCAN": -35.5, "PBEsol": -32.7}], "agreement": {"margin": 1.0, "all methods": {"on_each_member's_sign": {"agree": 9, "disagree": 0}, "on_each_pair's_order": {"agree": 34, "disagree": 1, "too_close_to_tell": 1}}, "DD-PBE0 against HSE06": {"on_each_member's_sign": {"agree": 9, "disagree": 0}, "on_each_pair's_order": {"agree": 36, "disagree": 0}, "mean_difference": -0.406, "mean_absolute_difference_as_percent_of_the_mean_size": 1.0, "mean_absolute_difference_in_changes_between_members_as_percent_of_their_mean_size": 1.6}, "r²SCAN against HSE06": {"on_each_member's_sign": {"agree": 9, "disagree": 0}, "on_each_pair's_order": {"agree": 36, "disagree": 0}, "mean_difference": 6.71, "mean_absolute_difference_as_percent_of_the_mean_size": 13.3, "mean_absolute_difference_in_changes_between_members_as_percent_of_their_mean_size": 22.0}, "PBEsol against HSE06": {"on_each_member's_sign": {"agree": 9, "disagree": 0}, "on_each_pair's_order": {"agree": 34, "disagree": 1, "too_close_to_tell": 1}, "mean_difference": 28.4, "mean_absolute_difference_as_percent_of_the_mean_size": 39.7, "mean_absolute_difference_in_changes_between_members_as_percent_of_their_mean_size": 53.3}}}, {"quantity": "the principal hyperfine coupling of ¹⁷O, for the shell and along the axis where it's largest in HSE06, in MHz", "methods_and_checks": ["These are calculated by DFT in VASP, in HSE06, a dielectric-dependent PBE0, r²SCAN and PBEsol, all at HSE06's static structure, with no spin–orbit coupling. Even in the hybrids, a small isotropic part can be off by tens of per cent or more for that reason, as each record's tests on radicals show. Each cell has one k-point. For the same spin density a coupling goes as 1/S. Against measured couplings, HSE06's median error in size was 7% for nuclei other than transition-metal guests' own, which passed our check, and 39% for those, which missed it: d³ and d⁵ ions were too small, and the d⁷ and d⁸ ions of Co, Ni and Cu too large."], "members": [{"member": "Be_Ga, S = 1/2", "note": "on site 1 of Ga's 2 kinds (4 O at a mean 1.84 Å in the crystal) and site 1 of O's 3 kinds (3 Ga at a mean 1.91 Å in the crystal)", "HSE06": -301.0, "DD-PBE0": -306.0, "r²SCAN": -306.0, "PBEsol": -202.0}, {"member": "Ca_Ga, S = 1/2", "note": "on site 1 of O's 3 kinds (3 Ga at a mean 1.91 Å in the crystal) and site 2 of Ga's 2 kinds (6 O at a mean 2.00 Å in the crystal)", "HSE06": -307.0, "DD-PBE0": -312.0, "r²SCAN": -302.0, "PBEsol": -175.0}, {"member": "Fe_Ga, S = 5/2", "note": "on site 1 of O's 3 kinds (3 Ga at a mean 1.91 Å in the crystal) and site 2 of Ga's 2 kinds (6 O at a mean 2.00 Å in the crystal)", "HSE06": -19.6, "DD-PBE0": -19.6, "r²SCAN": -22.0, "PBEsol": -19.3}, {"member": "Li_Ga, S = 1", "note": "on site 1 of Ga's 2 kinds (4 O at a mean 1.84 Å in the crystal) and site 1 of O's 3 kinds (3 Ga at a mean 1.91 Å in the crystal)", "HSE06": -156.0, "DD-PBE0": -158.0, "r²SCAN": -166.0, "PBEsol": -112.0}, {"member": "Mg_Ga, S = 1/2", "note": "on site 1 of O's 3 kinds (3 Ga at a mean 1.91 Å in the crystal) and site 2 of Ga's 2 kinds (6 O at a mean 2.00 Å in the crystal)", "HSE06": -311.0, "DD-PBE0": -316.0, "r²SCAN": -311.0, "PBEsol": -178.0}, {"member": "N_O, S = 1/2", "note": "on site 1 of O's 3 kinds (3 Ga at a mean 1.91 Å in the crystal) and site 3 of O's 3 kinds (3 Ga at a mean 1.87 Å in the crystal)", "HSE06": -37.6, "DD-PBE0": -37.4, "r²SCAN": -43.8, "PBEsol": -44.5}, {"member": "Ti_Ga, S = 1/2", "note": "on site 1 of O's 3 kinds (3 Ga at a mean 1.91 Å in the crystal) and site 2 of Ga's 2 kinds (6 O at a mean 2.00 Å in the crystal); the PAW file's error in its metal's a is large. In PBEsol this coupling differs between the one k-point and a mesh by 15% of the larger.", "HSE06": 8.71, "DD-PBE0": 8.58, "r²SCAN": 5.46, "PBEsol": 5.12}, {"member": "Zn_Ga, S = 1/2", "note": "on site 1 of Ga's 2 kinds (4 O at a mean 1.84 Å in the crystal) and site 1 of O's 3 kinds (3 Ga at a mean 1.91 Å in the crystal)", "HSE06": -284.0, "DD-PBE0": -289.0, "r²SCAN": -282.0, "PBEsol": -188.0}, {"member": "v_Ga, S = 3/2", "note": "on site 1 of Ga's 2 kinds (4 O at a mean 1.84 Å in the crystal) and site 1 of O's 3 kinds (3 Ga at a mean 1.91 Å in the crystal); another state is close", "HSE06": -106.0, "DD-PBE0": -107.0, "r²SCAN": -118.0, "PBEsol": -79.0}], "agreement": {"margin": 1.0, "all methods": {"on_each_member's_sign": {"agree": 9, "disagree": 0}, "on_each_pair's_order": {"agree": 32, "disagree": 4}}, "DD-PBE0 against HSE06": {"on_each_member's_sign": {"agree": 9, "disagree": 0}, "on_each_pair's_order": {"agree": 36, "disagree": 0}, "mean_difference": -2.55, "mean_absolute_difference_as_percent_of_the_mean_size": 1.5, "mean_absolute_difference_in_changes_between_members_as_percent_of_their_mean_size": 1.7}, "r²SCAN against HSE06": {"on_each_member's_sign": {"agree": 9, "disagree": 0}, "on_each_pair's_order": {"agree": 35, "disagree": 1}, "mean_difference": -3.54, "mean_absolute_difference_as_percent_of_the_mean_size": 3.0, "mean_absolute_difference_in_changes_between_members_as_percent_of_their_mean_size": 4.2}, "PBEsol against HSE06": {"on_each_member's_sign": {"agree": 9, "disagree": 0}, "on_each_pair's_order": {"agree": 32, "disagree": 4}, "mean_difference": 57.9, "mean_absolute_difference_as_percent_of_the_mean_size": 35.4, "mean_absolute_difference_in_changes_between_members_as_percent_of_their_mean_size": 43.3}}}]}